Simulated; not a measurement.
{"material": "Pm-3n Mo₃Si(100) on R-3c AlF₃(01-12)", "family": "metals on semiconductors and insulators", "design": {"substrate": "AlF3", "film": "Mo3Si", "fit": 1}, "method": "One abrupt interface between two stoichiometric slabs in vacuum, at 0 K, with the film strained to the substrate. Each crystal was relaxed beforehand in r²SCAN+rVV10 in VASP. The learned potential PET-MAD ranked its faces and endings, and with D3 chose the arrangement, and but for a ferromagnet set the film's thinning and inner displacements and each slab's far face, which DFT holds as they are. r²SCAN+rVV10 in our DFT code (PAW, 480 eV, dipole correction) relaxed up to 6 Å on each side of the interface, and the same atoms of each slab alone, for up to three pairs of endings. The values are those of the pair with the highest work of separation less what its two cuts cost in the potential. Band edges are those of the unstrained bulk crystals in HSE06, plus any spin–orbit shift from r²SCAN in VASP, lined up by the atoms' potentials in each slab's middle, and followed to the interface along any field there.", "check_against_measurements": {"summary": "The barriers were compared with published measurements on 249 pairs, whatever face was measured and with a pair's two barriers related by its measured gap, and were 0.45 eV off for electrons and 0.53 for holes (root mean square), with the largest misses on wide gaps. Their differences between two substrates under one metal beat predicting none, though for electrons only narrowly without the gaps of over 5 eV, but those between two metals on one substrate didn't: they were 0.44 eV off against 0.38, though 70% of those measured at 0.2 eV or more had the right sign. The works were compared with those of 62 pairs, mostly from liquid drops on ceramics or glass and then raised by 28% (the median by which the solid metals' calculated surface energies exceed their liquids' measured surface tensions), and were 0.76 J/m² too high on average, most of all on nitrides, SiC and diamond, and their differences were worse than predicting none (1.04 against 0.54 J/m²). The dipole is unchecked. Where two metals' barriers were calculated to differ by 0.65 eV or more, the measured difference was typically a third of that, so a ranking of metals is the calculation's, and may not hold in real contacts. The 25 electron barriers that were calculated at 0.6 eV or less, with 1.5 eV or more for holes, were 0.5 eV too low on average. About a fifth of the library was added after this comparison: most of its magnets, ordered alloys and semimetals, every crystal of over 24 atoms, and those with Pr, Nd or a noble gas. Eleven electron barriers with those metals, seven of them Cr's, were then 0.77 eV off, or 0.43 without Cr on BN, which was 2.2 eV too low. Three more were stopped unfinished.", "properties": {"electron barrier": {"bar": "missed, with an error in a change of substrate of 0.63 eV, against a bar of 0.40 and 1.31 for predicting no change", "least_change_taken_as_resolved": "0.65 eV"}, "hole barrier": {"bar": "missed, with an error in a change of substrate of 0.80 eV, against a bar of 0.40 and 1.71 for predicting no change", "least_change_taken_as_resolved": "0.8 eV"}}, "failed": {"a barrier's change between two metals on one substrate": "an error of 0.44 eV, against a bar of 0.40 and 0.38 for predicting no change", "work of separation": "an error in a change of 1.04 J/m², against a bar of 0.45 and 0.54 for predicting no change"}}, "warnings": ["Nothing tests whether the two crystals would react, or whether this interface could be grown. Other faces, endings or oxygen contents can give very different values."], "caution": "Some of these results are doubtful; see the notes after them.", "substrate": {"formula": "AlF3", "space_group": "R-3c", "lattice_lengths_A": [4.795, 4.795, 12.48], "face": "(01-12)", "cells_in_the_ending": 1, "outer_planes_before_relaxing": "F, F₂ at 1.4 Å, Al₂ at 1.7 Å, F₂ at 2.1 Å", "hse06_gap_eV": 10.75, "spin_orbit_coupling_included": false, "bare_ionisation_energy_eV": 13.55, "bare_electron_affinity_eV": 2.81}, "film": {"formula": "Mo3Si", "space_group": "Pm-3n", "lattice_lengths_A": [4.884, 4.884, 4.884], "face": "(100)", "cells_in_the_ending": 1, "outer_planes_before_relaxing": "Mo, Mo₂Si at 1.2 Å, Mo at 2.4 Å", "bare_work_function_eV": 4.12}, "fit": "1 cell of Mo₃Si(100) on 1 of AlF₃(01-12), with [001] along [2-1-10], in 24.0 Å² and 68 atoms; the film is strained by +2.3% and −1.8% in the plane and +0.1% along its normal", "values": {"electron_barrier_eV": 2.08, "hole_barrier_eV": 8.66, "work_of_separation_J_per_m2": 0.66, "shortest_distance_across_A": 2.16, "interface_dipole_eV": -0.77}, "standard_errors": {}, "definitions": {"electron_barrier_eV": "The substrate's conduction edge less the Fermi level.", "hole_barrier_eV": "The Fermi level less the substrate's valence edge.", "work_of_separation_J_per_m2": "The energy to part the interface into two relaxed slabs, with the film still strained.", "shortest_distance_across_A": "The shortest distance between an atom of the substrate and one of the film.", "interface_dipole_eV": "How far joining raises the film's levels against the substrate's, from where a common vacuum level puts them."}, "search": ["the learned potential PET-MAD, with D3's dispersion, relaxed 32 placings of 2 pairs of endings, and has a work of separation of 0.78 J/m² for this one", "AlF₃ ends, before relaxing and in one cell of its face, in F, F₂ at 1.4 Å, Al₂ at 1.7 Å, F₂ at 2.1 Å", "Mo₃Si ends, before relaxing and in one cell of its face, in Mo, Mo₂Si at 1.2 Å, Mo at 2.4 Å"], "other_endings": ["in the same DFT with Mo₃Si ending in Mo₂Si, Mo at 1.2 Å, Mo₂Si at 2.4 Å, which ranks 0.06 J/m² behind: electron barrier 1.47 eV, hole barrier 9.27 eV, dipole +0.42 eV and work of separation 0.72 J/m²"], "bonding": "shortest distance across 2.16 Å (Mo–F, the film's atom first); contacts within 1.17 times their covalent radii and 0.7 Å of both atoms' shortest: Mo–F 4.2 per nm² at 2.16 Å", "structure": {"cell_A": [[4.795, 0.0, 0.0], [0.0, 4.997, 0.0], [0.0, 0.0, 48.0]], "symbols": "F F F Al Al F F F F F F Al Al F F F F F F Al Al F F F F F F Al Al F F F F F F Al Al F F F F F F Al Al F F F Mo Mo Si Mo Mo Mo Si Mo Mo Mo Si Mo Mo Mo Si Mo Mo Mo Si Mo", "substrate_atoms": 48, "positions_from_the_learned_potential_A": [[4.31, 1.12, 7.15], [1.52, 2.05, 8.53], [1.11, 4.5, 8.48], [0.03, 0.99, 8.73], [2.39, 3.46, 9.08], [3.43, 4.88, 9.2], [3.85, 2.48, 9.24], [1.85, 3.39, 10.73], [0.47, 0.88, 10.59], [3.83, 4.3, 12.03], [3.35, 1.81, 12.03], [2.4, 3.29, 12.43], [0.01, 0.79, 12.35], [0.96, 2.27, 12.74], [1.44, 4.77, 12.74], [4.31, 0.69, 14.12], [2.88, 3.19, 14.12], [1.44, 1.61, 15.5], [0.96, 4.11, 15.5], [4.8, 0.59, 15.85], [2.4, 3.09, 15.85], [3.35, 4.57, 16.2], [3.84, 2.07, 16.2], [1.91, 2.99, 17.58], [0.48, 0.49, 17.58], [3.84, 3.91, 18.96], [3.35, 1.41, 18.96], [2.4, 2.89, 19.31], [4.8, 0.4, 19.31], [0.96, 1.88, 19.66], [1.44, 4.38, 19.66], [4.31, 0.3, 21.04], [2.88, 2.8, 21.04], [1.47, 1.2, 22.44], [0.97, 3.69, 22.44], [0.01, 0.19, 22.71], [2.42, 2.69, 22.76], [3.38, 4.16, 23.18], [3.86, 1.66, 23.17], [1.92, 2.59, 24.58], [0.58, 0.09, 24.45], [3.79, 3.57, 25.99], [3.36, 0.98, 25.97], [2.36, 2.49, 26.33], [0.03, 0.0, 26.07], [0.9, 1.41, 26.68], [1.31, 3.96, 26.73], [2.88, 2.39, 27.98], [0.82, 1.49, 40.73], [0.82, 4.09, 40.73], [3.21, 0.29, 40.85], [3.22, 2.79, 39.93], [2.02, 0.3, 38.48], [4.41, 0.3, 38.48], [0.82, 2.8, 38.49], [3.21, 2.79, 37.35], [0.82, 1.54, 36.1], [0.81, 4.05, 36.1], [3.21, 0.3, 36.1], [3.21, 2.79, 34.92], [2.02, 0.3, 33.68], [4.41, 0.3, 33.67], [0.82, 2.8, 33.69], [3.22, 2.8, 32.46], [0.81, 1.55, 31.3], [0.81, 4.05, 31.29], [3.22, 0.29, 31.16], [3.31, 2.8, 30.12]], "relaxed_positions_A": [[4.31, 1.12, 7.15], [1.52, 2.05, 8.53], [1.11, 4.5, 8.48], [0.03, 0.99, 8.73], [2.39, 3.46, 9.08], [3.43, 4.88, 9.2], [3.85, 2.48, 9.24], [1.85, 3.39, 10.73], [0.47, 0.88, 10.59], [3.83, 4.3, 12.03], [3.35, 1.81, 12.03], [2.4, 3.29, 12.43], [0.01, 0.79, 12.35], [0.96, 2.27, 12.74], [1.44, 4.77, 12.74], [4.31, 0.69, 14.12], [2.88, 3.19, 14.12], [1.44, 1.61, 15.5], [0.96, 4.11, 15.5], [4.8, 0.59, 15.85], [2.4, 3.09, 15.85], [3.35, 4.57, 16.2], [3.84, 2.07, 16.2], [1.91, 2.99, 17.58], [0.48, 0.49, 17.58], [3.84, 3.91, 18.96], [3.35, 1.41, 18.96], [2.4, 2.89, 19.31], [4.8, 0.4, 19.31], [0.96, 1.88, 19.66], [1.44, 4.38, 19.66], [4.31, 0.3, 21.04], [2.88, 2.8, 21.04], [1.45, 1.21, 22.41], [0.96, 3.7, 22.43], [0.01, 0.2, 22.76], [2.41, 2.69, 22.78], [3.36, 4.18, 23.13], [3.85, 1.68, 23.12], [1.93, 2.59, 24.52], [0.51, 0.1, 24.48], [3.83, 3.55, 25.89], [3.36, 0.98, 25.94], [2.39, 2.49, 26.28], [0.02, 0.0, 26.2], [0.93, 1.46, 26.61], [1.41, 3.98, 26.59], [2.91, 2.44, 27.91], [0.53, 2.26, 40.18], [0.52, 4.87, 40.18], [2.92, 1.07, 40.3], [2.92, 3.57, 39.38], [1.72, 1.07, 37.93], [4.11, 1.07, 37.93], [0.52, 3.57, 37.94], [2.92, 3.57, 36.8], [0.52, 2.32, 35.55], [0.52, 4.82, 35.55], [2.92, 1.07, 35.55], [2.92, 3.58, 34.36], [1.72, 1.08, 33.12], [4.12, 1.08, 33.12], [0.52, 3.59, 33.12], [2.92, 3.57, 31.89], [0.52, 2.35, 30.78], [0.51, 4.88, 30.68], [2.91, 1.13, 30.66], [3.02, 3.84, 29.55]], "largest_force_eV_per_A": 0.092}, "notes_on_the_results": {"known_limit": "An outer plane is only partly filled on AlF₃(01-12) (which keeps F of a plane of F₂). Such a face's bare levels may be far from a real surface's, and so may the line-up where the crystals hardly bond. Against measurements of liquid metals on crystals with a gap, this method's works of separation did worse than predicting no change. They are those of ideal, clean faces, and can be many times the measured ones, above all on diamond, SiC and nitrides. Where a line on other endings gives only their values, their warnings weren't printed. Such an ending may have a field, charge in its bands, next to no gap or rearranged atoms, as about half of those in a test of junctions did. Our DFT code often warns that a k-mesh, which is shifted off Γ, lacks the crystal's symmetry. For 107 bulk crystals with that warning, the HSE06 gaps were within 0.1 eV of VASP's. Its effect on the slabs is untested."}, "run_times": ["structure search with the learned potential PET-MAD and D3 (68 atoms): 166 s on 16 vCPUs (AMD EPYC).", "r²SCAN+rVV10 potentials and edges of a bulk crystal in our DFT code (8 atoms): 9 s on 16 vCPUs (AMD EPYC).", "HSE06 band edges of a bulk crystal in our DFT code (8 atoms): 10 s on 16 vCPUs (Intel Xeon).", "r²SCAN+rVV10 relaxation of a slab in our DFT code, 6 runs (20 to 68 atoms): 28 to 369 s each on 16 vCPUs (AMD EPYC, Intel Xeon).", "r²SCAN+rVV10 single point of a slab in our DFT code, 5 runs (20 to 68 atoms): 14 to 126 s each on 16 vCPUs (AMD EPYC, Intel Xeon)."]}